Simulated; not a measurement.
{"material": "I4/mmm TiAl₃(001) on Cmc2₁ Bi₂GeO₅(100)", "family": "metals on semiconductors and insulators", "design": {"substrate": "Bi2GeO5", "film": "TiAl3", "fit": 1}, "method": "One abrupt interface between two stoichiometric slabs in vacuum, at 0 K, with the film strained to the substrate. Each crystal was relaxed beforehand in r²SCAN+rVV10 in VASP. The learned potential PET-MAD ranked its faces and endings, and with D3 chose the arrangement, and but for a ferromagnet set the film's thinning and inner displacements and each slab's far face, which DFT holds as they are. r²SCAN+rVV10 in our DFT code (PAW, 480 eV, dipole correction) relaxed up to 6 Å on each side of the interface, and the same atoms of each slab alone, for up to three pairs of endings. The values are those of the pair with the highest work of separation less what its two cuts cost in the potential. Band edges are those of the unstrained bulk crystals in HSE06, plus any spin–orbit shift from r²SCAN in VASP, lined up by the atoms' potentials in each slab's middle, and followed to the interface along any field there.", "check_against_measurements": {"summary": "The barriers were compared with published measurements on 249 pairs, whatever face was measured and with a pair's two barriers related by its measured gap, and were 0.45 eV off for electrons and 0.53 for holes (root mean square), with the largest misses on wide gaps. Their differences between two substrates under one metal beat predicting none, though for electrons only narrowly without the gaps of over 5 eV, but those between two metals on one substrate didn't: they were 0.44 eV off against 0.38, though 70% of those measured at 0.2 eV or more had the right sign. The works were compared with those of 62 pairs, mostly from liquid drops on ceramics or glass and then raised by 28% (the median by which the solid metals' calculated surface energies exceed their liquids' measured surface tensions), and were 0.76 J/m² too high on average, most of all on nitrides, SiC and diamond, and their differences were worse than predicting none (1.04 against 0.54 J/m²). The dipole is unchecked. Where two metals' barriers were calculated to differ by 0.65 eV or more, the measured difference was typically a third of that, so a ranking of metals is the calculation's, and may not hold in real contacts. The 25 electron barriers that were calculated at 0.6 eV or less, with 1.5 eV or more for holes, were 0.5 eV too low on average. About a fifth of the library was added after this comparison: most of its magnets, ordered alloys and semimetals, every crystal of over 24 atoms, and those with Pr, Nd or a noble gas. Eleven electron barriers with those metals, seven of them Cr's, were then 0.77 eV off, or 0.43 without Cr on BN, which was 2.2 eV too low. Three more were stopped unfinished.", "properties": {"electron barrier": {"bar": "missed, with an error in a change of substrate of 0.63 eV, against a bar of 0.40 and 1.31 for predicting no change", "least_change_taken_as_resolved": "0.65 eV"}, "hole barrier": {"bar": "missed, with an error in a change of substrate of 0.80 eV, against a bar of 0.40 and 1.71 for predicting no change", "least_change_taken_as_resolved": "0.8 eV"}}, "failed": {"a barrier's change between two metals on one substrate": "an error of 0.44 eV, against a bar of 0.40 and 0.38 for predicting no change", "work of separation": "an error in a change of 1.04 J/m², against a bar of 0.45 and 0.54 for predicting no change"}}, "warnings": ["Nothing tests whether the two crystals would react, or whether this interface could be grown. Other faces, endings or oxygen contents can give very different values."], "caution": "Some of these results are doubtful; see the notes after them.", "substrate": {"formula": "Bi2GeO5", "space_group": "Cmc2_1", "lattice_lengths_A": [15.671, 5.484, 5.356], "face": "(100)", "cells_in_the_ending": 1, "outer_planes_before_relaxing": "O₂, Bi₂ at 1.3 Å, O₂ at 2.4 Å", "spin_orbit_coupling_included": true, "bare_ionisation_energy_eV": 8.14}, "film": {"formula": "TiAl3", "space_group": "I4/mmm", "lattice_lengths_A": [3.816, 3.816, 8.548], "face": "(001)", "cells_in_the_ending": 1, "outer_planes_before_relaxing": "TiAl, Al₂ at 2.1 Å", "bare_work_function_eV": 4.32}, "fit": "2 cells of TiAl₃(001) on 1 of Bi₂GeO₅(100), with [1-10] along [001], in 29.4 Å² and 72 atoms; the film is strained by +1.6% and −0.7% in the plane and −0.1% along its normal", "values": {"hole_barrier_eV": 2.12, "work_of_separation_J_per_m2": 3.47, "shortest_distance_across_A": 1.8, "interface_dipole_eV": -1.71}, "standard_errors": {}, "definitions": {"hole_barrier_eV": "The Fermi level less the substrate's valence edge.", "work_of_separation_J_per_m2": "The energy to part the interface into two relaxed slabs, with the film still strained.", "shortest_distance_across_A": "The shortest distance between an atom of the substrate and one of the film.", "interface_dipole_eV": "How far joining raises the film's levels against the substrate's, from where a common vacuum level puts them."}, "search": ["the learned potential PET-MAD, with D3's dispersion, relaxed 32 placings of 2 pairs of endings, and has a work of separation of 3.36 J/m² for this one", "Bi₂GeO₅ ends, before relaxing and in one cell of its face, in O₂, Bi₂ at 1.3 Å, O₂ at 2.4 Å", "TiAl₃ ends, before relaxing and in one cell of its face, in TiAl, Al₂ at 2.1 Å"], "bonding": "shortest distance across 1.80 Å (Al–O, the film's atom first); contacts within 1.17 times their covalent radii and 0.7 Å of both atoms' shortest: Al–O 6.8 per nm² at 1.80–1.83 Å, Ti–O 13.6 per nm² at 1.87–2.03 Å", "structure": {"cell_A": [[5.356, 0.0, 0.0], [0.0, 5.484, 0.0], [0.0, 0.0, 50.4]], "symbols": "O O Bi Bi O O Ge Ge O O O O Bi Bi O O O O Bi Bi O O Ge Ge O O O O Bi Bi O O O O Bi Bi O O Ge Ge O O O O Bi Bi O O Al Al Ti Al Al Al Ti Al Al Al Ti Al Al Al Ti Al Al Al Ti Al Al Al Ti Al", "substrate_atoms": 48, "positions_from_the_learned_potential_A": [[1.81, 4.87, 7.21], [4.49, 0.64, 7.21], [5.33, 4.47, 8.1], [2.65, 1.03, 8.1], [3.41, 5.01, 9.59], [0.73, 0.48, 9.59], [0.23, 1.7, 10.71], [2.9, 3.8, 10.71], [3.95, 2.35, 10.42], [1.27, 3.14, 10.42], [0.36, 1.16, 12.36], [3.04, 4.34, 12.36], [2.69, 1.23, 13.36], [0.02, 4.26, 13.36], [4.14, 0.05, 14.63], [1.46, 5.43, 14.63], [1.46, 2.69, 14.66], [4.14, 2.79, 14.66], [0.02, 1.52, 15.93], [2.69, 3.97, 15.93], [3.13, 1.81, 17.04], [0.45, 3.68, 17.04], [0.17, 4.46, 18.56], [2.84, 1.03, 18.56], [3.81, 4.99, 18.56], [1.13, 0.49, 18.56], [0.45, 3.68, 20.08], [3.13, 1.81, 20.08], [2.69, 3.97, 21.19], [0.02, 1.52, 21.19], [4.14, 2.79, 22.46], [1.46, 2.69, 22.46], [1.46, 5.43, 22.49], [4.14, 0.05, 22.49], [0.02, 4.26, 23.76], [2.69, 1.23, 23.76], [3.13, 4.45, 24.83], [0.4, 1.04, 24.81], [0.18, 1.75, 26.38], [2.87, 3.73, 26.39], [3.82, 2.22, 26.52], [1.16, 3.24, 26.47], [0.56, 0.73, 27.72], [3.27, 4.69, 27.76], [2.24, 0.6, 28.95], [0.8, 3.67, 30.07], [3.42, 5.47, 31.66], [0.88, 1.26, 31.76], [0.32, 3.28, 43.19], [3.0, 3.28, 43.19], [4.34, 1.91, 41.16], [4.34, 4.65, 41.1], [3.01, 3.28, 39.01], [0.33, 3.28, 39.01], [4.35, 4.62, 36.88], [4.34, 1.9, 36.9], [0.35, 3.21, 34.71], [3.03, 3.38, 34.78], [4.49, 1.27, 32.55], [4.39, 4.0, 32.27], [3.0, 0.54, 43.19], [0.32, 0.54, 43.19], [1.66, 4.65, 41.16], [1.66, 1.91, 41.1], [0.33, 0.54, 39.01], [3.0, 0.54, 39.01], [1.66, 1.94, 36.89], [1.66, 4.66, 36.9], [2.93, 0.63, 34.83], [0.25, 0.44, 34.86], [1.66, 5.13, 32.52], [2.01, 2.51, 32.43]], "relaxed_positions_A": [[1.81, 4.87, 7.21], [4.49, 0.64, 7.21], [5.33, 4.47, 8.1], [2.65, 1.03, 8.1], [3.41, 5.01, 9.59], [0.73, 0.48, 9.59], [0.23, 1.7, 10.71], [2.9, 3.8, 10.71], [3.95, 2.35, 10.42], [1.27, 3.14, 10.42], [0.36, 1.16, 12.36], [3.04, 4.34, 12.36], [2.69, 1.23, 13.36], [0.02, 4.26, 13.36], [4.14, 0.05, 14.63], [1.46, 5.43, 14.63], [1.46, 2.69, 14.66], [4.14, 2.79, 14.66], [0.02, 1.52, 15.93], [2.69, 3.97, 15.93], [3.13, 1.81, 17.04], [0.45, 3.68, 17.04], [0.17, 4.46, 18.56], [2.84, 1.03, 18.56], [3.81, 4.99, 18.56], [1.13, 0.49, 18.56], [0.45, 3.68, 20.08], [3.13, 1.81, 20.08], [2.69, 3.97, 21.19], [0.02, 1.52, 21.19], [4.14, 2.79, 22.46], [1.46, 2.69, 22.46], [1.46, 5.43, 22.49], [4.14, 0.05, 22.49], [0.02, 4.26, 23.76], [2.69, 1.23, 23.76], [3.1, 4.41, 24.83], [0.38, 1.04, 24.79], [0.16, 1.73, 26.37], [2.85, 3.68, 26.39], [3.79, 2.17, 26.54], [1.14, 3.21, 26.49], [0.55, 0.67, 27.69], [3.29, 4.63, 27.77], [2.23, 0.54, 28.92], [0.81, 3.58, 30.1], [3.41, 5.34, 31.61], [0.9, 1.21, 31.79], [0.28, 3.48, 43.18], [2.95, 3.48, 43.18], [4.29, 2.1, 41.15], [4.29, 4.85, 41.09], [2.96, 3.48, 39.01], [0.28, 3.48, 39.01], [4.29, 4.83, 36.89], [4.31, 2.1, 36.89], [0.3, 3.42, 34.72], [2.97, 3.61, 34.82], [4.47, 1.16, 32.44], [4.34, 3.88, 32.22], [2.95, 0.73, 43.18], [0.28, 0.74, 43.18], [1.62, 4.84, 41.15], [1.61, 2.1, 41.09], [0.28, 0.73, 39.01], [2.96, 0.73, 39.01], [1.63, 2.12, 36.88], [1.61, 4.86, 36.91], [2.93, 0.82, 34.8], [0.25, 0.64, 34.86], [1.65, 5.08, 32.59], [1.94, 2.43, 32.62]], "largest_force_eV_per_A": 0.058}, "notes_on_the_results": {"known_limit": "An outer plane is only partly filled on Bi₂GeO₅(100) (which keeps O₂ of a plane of O₄). Such a face's bare levels may be far from a real surface's, and so may the line-up where the crystals hardly bond. The crystals have begun to react or mix, which the values include, where atoms have lost at least half of their shortest bonds to their own crystal and are bonded to the other: 1 Bi of Bi₂GeO₅ (from O to Al) and 2 O of Bi₂GeO₅ (from Bi to Al). Against measurements of liquid metals on crystals with a gap, this method's works of separation did worse than predicting no change. They are those of ideal, clean faces, and can be many times the measured ones, above all on diamond, SiC and nitrides. Where a line on other endings gives only their values, their warnings weren't printed. Such an ending may have a field, charge in its bands, next to no gap or rearranged atoms, as about half of those in a test of junctions did. Our DFT code often warns that a k-mesh, which is shifted off Γ, lacks the crystal's symmetry. For 107 bulk crystals with that warning, the HSE06 gaps were within 0.1 eV of VASP's. Its effect on the slabs is untested. ", "warnings": ["The interface has rearranged, moving an atom of O in Bi₂GeO₅ by 2.0 Å. The work includes that, and another search could end elsewhere."]}, "run_times": ["structure search with the learned potential PET-MAD and D3 (72 atoms): 230 s on 16 vCPUs (AMD EPYC).", "r²SCAN+rVV10 potentials and edges of a bulk crystal in our DFT code (16 atoms): 19 s on 16 vCPUs (AMD EPYC).", "HSE06 band edges of a bulk crystal in our DFT code (16 atoms): 34 s on 16 vCPUs (Intel Xeon).", "r²SCAN+rVV10 relaxation of a slab in our DFT code, 5 runs (24 to 72 atoms): 17 to 221 s each on 16 vCPUs (AMD EPYC, Intel Xeon).", "r²SCAN+rVV10 single point of a slab in our DFT code, 5 runs (24 to 72 atoms): 10 to 95 s each on 16 vCPUs (AMD EPYC)."]}